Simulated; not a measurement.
{"material": "P4₂/n Zr₃Ge(110) on P6₃/mmc MoS₂(0001)", "family": "metals on semiconductors and insulators", "design": {"substrate": "MoS2", "film": "Zr3Ge", "fit": 1}, "method": "One abrupt interface between two stoichiometric slabs in vacuum, at 0 K, with the film strained to the substrate. Indices are on the axes of each space group's standard setting. Each crystal was relaxed beforehand in r²SCAN+rVV10 in VASP. The learned potential PET-MAD ranked its faces and endings, and with D3 chose the arrangement, and but for magnetic metals and some other magnets set the film's thinning and inner displacements and each slab's far face, which DFT holds as they are. r²SCAN+rVV10 in our DFT code (PAW, 480 eV, dipole correction) relaxed up to 6 Å on each side of the interface, and the same atoms of each slab alone, for up to three pairs of endings. The values are those of the pair with the highest work of separation less the cost of its two cuts, which is the potential's less what the bare slabs gain in DFT. Band edges are those of the unstrained bulk crystals in HSE06, plus any spin–orbit shift from r²SCAN in VASP, lined up by the atoms' potentials in each slab's middle, and followed to the interface along any field there.", "check_against_measurements": {"summary": "The barriers were compared with published measurements on 249 pairs, whatever face was measured and with a pair's two barriers related by its measured gap, and were 0.45 eV off for electrons and 0.53 for holes (root mean square), with the largest misses on wide gaps. Their differences between two substrates under one metal beat predicting none, though for electrons only narrowly without the gaps of over 5 eV, but those between two metals on one substrate didn't: they were 0.44 eV off against 0.38, though 70% of those measured at 0.2 eV or more had the right sign. The works were compared with those of 62 pairs, mostly from liquid drops on ceramics or glass and then raised by 28% (the median by which the solid metals' calculated surface energies exceed their liquids' measured surface tensions), and were 0.76 J/m² too high on average, most of all on nitrides, SiC and diamond, and their differences were worse than predicting none (1.04 against 0.54 J/m²). The dipole is unchecked. Where two metals' barriers were calculated to differ by 0.65 eV or more, the measured difference was typically a third of that, so a ranking of metals is the calculation's, and may not hold in real contacts. The 25 electron barriers that were calculated at 0.6 eV or less, with 1.5 eV or more for holes, were 0.5 eV too low on average. About a fifth of the library was added after this comparison: most of its magnets, ordered alloys and semimetals, every crystal of over 24 atoms, and those with Pr, Nd or a noble gas. Eleven electron barriers with those metals, seven of them Cr's, were then 0.77 eV off, or 0.43 without Cr on BN, which was 2.2 eV too low. Three more were stopped unfinished.", "properties": {"electron barrier": {"bar": "missed, with an error in a change of substrate of 0.63 eV, against a bar of 0.40 and 1.31 for predicting no change", "least_change_taken_as_resolved": "0.65 eV"}, "hole barrier": {"bar": "missed, with an error in a change of substrate of 0.80 eV, against a bar of 0.40 and 1.71 for predicting no change", "least_change_taken_as_resolved": "0.8 eV"}}, "failed": {"a barrier's change between two metals on one substrate": "an error of 0.44 eV, against a bar of 0.40 and 0.38 for predicting no change", "work of separation": "an error in a change of 1.04 J/m², against a bar of 0.45 and 0.54 for predicting no change"}}, "known_limit": "Against measurements of liquid metals on crystals with a gap, this method's works of separation did worse than predicting no change. They are those of ideal, clean faces, and can be many times the measured ones, above all on diamond, SiC and nitrides.", "warnings": ["Only those faces of Zr₃Ge that have small cells were tried, so it may have one of lower energy.", "Nothing tests how far the two crystals would react in time, or whether this interface could be grown. Other faces, endings or oxygen contents can give very different values."], "substrate": {"formula": "MoS2", "space_group": "P6_3/mmc", "lattice_lengths_A": [3.175, 3.175, 12.402], "face": "(0001)", "cells_in_the_ending": 1, "outer_planes_before_relaxing": "S, Mo at 1.6 Å", "on_the_relaxed_bare_face": "each element's outermost atom lies at a depth of 0.0 Å for S and 1.6 Å for Mo", "hse06_gap_eV": 1.45, "r2scan_rvv10_gap_without_spin_orbit_coupling_eV": 1.01, "spin_orbit_coupling_included": true, "bare_ionisation_energy_eV": 5.73, "bare_electron_affinity_eV": 4.29}, "film": {"formula": "Zr3Ge", "space_group": "P4_2/n", "lattice_lengths_A": [11.079, 11.079, 5.46], "face": "(110)", "cells_in_the_ending": 1, "outer_planes_before_relaxing": "Zr₄, Zr₄ at 0.5 Å, Zr₂ at 1.8 Å, Ge₂ at 2.3 Å", "on_the_relaxed_bare_face": "each element's outermost atom lies at a depth of 0.0 Å for Zr and 2.3 Å for Ge", "note": "The lattice lengths are the unstrained crystal's, and the bare levels the strained film's.", "bare_work_function_eV": 3.77}, "fit": "1 cell of Zr₃Ge(110) on 10 of MoS₂(0001), with [001] along [1-100], in 87.3 Å² and 184 atoms; the film is strained by +1.3% and +0.7% in the plane and −0.7% along its normal", "values": {"electron_barrier_eV": 0.63, "hole_barrier_eV": 0.82, "work_of_separation_J_per_m2": 2.56, "shortest_distance_across_A": 2.45, "interface_dipole_eV": -1.14}, "standard_errors": {}, "definitions": {"electron_barrier_eV": "The substrate's conduction edge less the Fermi level.", "hole_barrier_eV": "The Fermi level less the substrate's valence edge.", "work_of_separation_J_per_m2": "The energy to part the interface into two relaxed slabs, with the film still strained.", "shortest_distance_across_A": "The shortest distance between an atom of the substrate and one of the film.", "interface_dipole_eV": "How far joining raises the film's levels against the substrate's, from where a common vacuum level puts them."}, "search": ["the learned potential PET-MAD, with D3's dispersion, relaxed 48 placings of 3 pairs of endings, and has a work of separation of 2.86 J/m² for this one", "MoS₂ ends, before relaxing and in one cell of its face, in S, Mo at 1.6 Å", "Zr₃Ge ends, before relaxing and in one cell of its face, in Zr₄, Zr₄ at 0.5 Å, Zr₂ at 1.8 Å, Ge₂ at 2.3 Å"], "other_endings": ["in the same DFT with Zr₃Ge ending in Zr₄, Zr₂Ge₂ at 0.5 Å, Ge₂ at 1.1 Å, Zr₂ at 1.6 Å, which ranks 1.09 J/m² behind: electron barrier 0.51 eV, hole barrier 0.94 eV, dipole −1.31 eV and work of separation 1.37 J/m², with a bare work function of 3.49 eV for Zr₃Ge and Zr–S nearest across (its joined cell's furthest atom, of Ge, moved 0.25 Å)"], "bonding": "shortest distance across 2.45 Å (Zr–S, the film's atom first); contacts within 1.17 times their covalent radii and 0.7 Å of both atoms' shortest: Zr–S 27.5 per nm² at 2.45–2.62 Å", "structure": {"cell_A": [[0.0, 5.499, 0.0], [-15.874, 0.0, 0.0], [0.0, 0.0, 50.4]], "symbols": "S Mo S S Mo S S Mo S S Mo S S Mo S S Mo S S Mo S S Mo S S Mo S S Mo S S Mo S S Mo S S Mo S S Mo S S Mo S S Mo S S Mo S S Mo S S Mo S S Mo S S Mo S S Mo S S Mo S S Mo S S Mo S S Mo S S Mo S S Mo S S Mo S S Mo S S Mo S S Mo S S Mo S S Mo S S Mo S S Mo S S Mo S S Mo S S Mo S S Mo S Zr Zr Ge Ge Zr Zr Ge Ge Zr Zr Zr Zr Zr Zr Zr Zr Ge Ge Zr Zr Ge Ge Zr Zr Zr Zr Zr Zr Zr Zr Zr Zr Zr Zr Ge Ge Zr Zr Ge Ge Zr Zr Zr Zr Zr Zr Zr Zr Ge Ge Zr Zr Ge Ge Zr Zr Zr Zr Zr Zr Zr Zr Zr Zr", "substrate_atoms": 120, "positions_from_the_learned_potential_A": [[-11.11, 0.92, 6.64], [-12.7, 1.83, 8.2], [-11.11, 0.92, 9.76], [-12.7, 1.83, 12.81], [-11.11, 0.92, 14.36], [-12.7, 1.83, 15.92], [-11.11, 0.92, 19.01], [-12.7, 1.83, 20.56], [-11.11, 0.92, 22.12], [-12.7, 1.83, 25.03], [-11.13, 0.89, 26.58], [-12.64, 1.8, 28.27], [-12.7, 3.67, 6.64], [-14.29, 4.58, 8.2], [-12.7, 3.67, 9.76], [-14.29, 4.58, 12.81], [-12.7, 3.67, 14.36], [-14.29, 4.58, 15.92], [-12.7, 3.67, 19.01], [-14.29, 4.58, 20.56], [-12.7, 3.67, 22.12], [-14.27, 4.59, 25.07], [-12.66, 3.64, 26.61], [-14.22, 4.61, 28.25], [-7.94, 0.92, 6.64], [-9.53, 1.83, 8.2], [-7.94, 0.92, 9.76], [-9.52, 1.83, 12.81], [-7.94, 0.92, 14.36], [-9.52, 1.83, 15.92], [-7.94, 0.92, 19.01], [-9.52, 1.83, 20.56], [-7.94, 0.92, 22.12], [-9.52, 1.8, 25.04], [-7.93, 0.9, 26.58], [-9.58, 1.75, 28.21], [-9.53, 3.67, 6.64], [-11.11, 4.58, 8.2], [-9.53, 3.67, 9.76], [-11.11, 4.58, 12.81], [-9.52, 3.67, 14.36], [-11.11, 4.58, 15.92], [-9.52, 3.67, 19.01], [-11.11, 4.58, 20.56], [-9.52, 3.67, 22.12], [-11.11, 4.55, 25.03], [-9.56, 3.62, 26.6], [-11.11, 4.61, 28.27], [-4.76, 0.92, 6.64], [-6.35, 1.83, 8.2], [-4.76, 0.92, 9.76], [-6.35, 1.83, 12.81], [-4.76, 0.92, 14.36], [-6.35, 1.83, 15.92], [-4.76, 0.92, 19.01], [-6.35, 1.83, 20.56], [-4.76, 0.92, 22.12], [-6.33, 1.84, 25.08], [-4.74, 0.9, 26.63], [-6.31, 1.85, 28.26], [-6.35, 3.67, 6.64], [-7.94, 4.58, 8.2], [-6.35, 3.67, 9.76], [-7.94, 4.58, 12.81], [-6.35, 3.67, 14.36], [-7.94, 4.58, 15.92], [-6.35, 3.67, 19.01], [-7.94, 4.58, 20.56], [-6.35, 3.67, 22.12], [-7.93, 4.56, 25.07], [-6.3, 3.69, 26.61], [-7.95, 4.52, 28.22], [-1.59, 0.92, 6.64], [-3.18, 1.83, 8.2], [-1.59, 0.92, 9.76], [-3.17, 1.83, 12.81], [-1.59, 0.92, 14.36], [-3.17, 1.83, 15.92], [-1.59, 0.92, 19.01], [-3.17, 1.83, 20.56], [-1.59, 0.92, 22.12], [-3.18, 1.86, 25.06], [-1.61, 0.92, 26.62], [-3.19, 1.93, 28.23], [-3.18, 3.67, 6.64], [-4.76, 4.58, 8.2], [-3.18, 3.67, 9.76], [-4.76, 4.58, 12.81], [-3.17, 3.67, 14.36], [-4.76, 4.58, 15.92], [-3.17, 3.67, 19.01], [-4.76, 4.58, 20.56], [-3.17, 3.67, 22.12], [-4.76, 4.61, 25.04], [-3.19, 3.72, 26.61], [-4.71, 4.59, 28.33], [-14.29, 0.92, 6.64], [-0.0, 1.83, 8.2], [-14.29, 0.92, 9.76], [-0.0, 1.83, 12.81], [-14.29, 0.92, 14.36], [-0.0, 1.83, 15.92], [-14.29, 0.92, 19.01], [-0.0, 1.83, 20.56], [-14.29, 0.92, 22.12], [-15.87, 1.86, 25.08], [-14.24, 0.93, 26.6], [-15.85, 1.84, 28.23], [-0.0, 3.67, 6.64], [-1.59, 4.58, 8.2], [-0.0, 3.67, 9.76], [-1.59, 4.58, 12.81], [-0.0, 3.67, 14.36], [-1.59, 4.58, 15.92], [-0.0, 3.67, 19.01], [-1.59, 4.58, 20.56], [-0.0, 3.67, 22.12], [-1.58, 4.61, 25.05], [-0.01, 3.72, 26.6], [-1.66, 4.61, 28.28], [-11.41, 0.85, 43.75], [-3.47, 3.78, 43.76], [-13.78, 5.0, 43.5], [-5.84, 5.12, 43.51], [-14.21, 2.29, 42.94], [-6.27, 2.34, 42.94], [-9.09, 2.22, 42.94], [-1.16, 2.41, 42.94], [-8.45, 5.02, 42.53], [-0.52, 5.11, 42.53], [-11.4, 3.67, 42.36], [-3.47, 0.95, 42.36], [-10.85, 1.0, 40.79], [-2.91, 3.64, 40.79], [-13.77, 5.26, 40.7], [-5.84, 4.88, 40.71], [-13.15, 2.55, 40.34], [-5.21, 2.09, 40.35], [-8.02, 2.46, 40.33], [-0.09, 2.17, 40.33], [-8.45, 5.26, 39.72], [-0.52, 4.87, 39.72], [-10.94, 3.87, 39.17], [-3.0, 0.76, 39.17], [-14.28, 3.73, 38.0], [-6.35, 0.9, 38.0], [-12.62, 1.12, 37.9], [-4.69, 3.51, 37.91], [-1.71, 3.52, 37.53], [-9.63, 1.11, 37.53], [-0.05, 0.91, 37.44], [-7.98, 3.73, 37.45], [-3.39, 0.75, 36.24], [-11.32, 3.85, 36.26], [-5.85, 4.86, 35.74], [-13.79, 5.26, 35.74], [-6.3, 2.17, 35.13], [-14.21, 2.47, 35.13], [-1.18, 2.11, 35.1], [-9.13, 2.51, 35.1], [-0.54, 4.9, 34.73], [-8.47, 5.2, 34.72], [-3.47, 3.64, 34.65], [-11.41, 0.97, 34.65], [-2.92, 0.99, 32.96], [-10.87, 3.62, 32.97], [-5.81, 5.2, 32.91], [-13.75, 4.92, 32.92], [-5.2, 2.51, 32.5], [-13.15, 2.11, 32.5], [-0.1, 2.45, 32.58], [-8.03, 2.16, 32.56], [-0.52, 5.24, 32.04], [-8.46, 4.87, 32.03], [-3.02, 3.86, 31.34], [-10.95, 0.76, 31.37], [-6.32, 3.68, 30.09], [-14.27, 0.93, 30.09], [-4.71, 1.0, 30.13], [-12.66, 3.6, 30.12], [-9.57, 3.54, 29.97], [-1.62, 1.06, 29.98], [-7.93, 0.85, 29.86], [-15.85, 3.75, 29.87]], "relaxed_positions_A": [[-11.11, 0.92, 6.64], [-12.7, 1.83, 8.2], [-11.11, 0.92, 9.76], [-12.7, 1.83, 12.81], [-11.11, 0.92, 14.36], [-12.7, 1.83, 15.92], [-11.11, 0.92, 19.01], [-12.7, 1.83, 20.56], [-11.11, 0.92, 22.12], [-12.71, 1.85, 25.11], [-11.15, 0.91, 26.66], [-12.66, 1.81, 28.35], [-12.7, 3.67, 6.64], [-14.29, 4.58, 8.2], [-12.7, 3.67, 9.76], [-14.29, 4.58, 12.81], [-12.7, 3.67, 14.36], [-14.29, 4.58, 15.92], [-12.7, 3.67, 19.01], [-14.29, 4.58, 20.56], [-12.7, 3.67, 22.12], [-14.26, 4.6, 25.17], [-12.69, 3.63, 26.69], [-14.21, 4.61, 28.36], [-7.94, 0.92, 6.64], [-9.53, 1.83, 8.2], [-7.94, 0.92, 9.76], [-9.52, 1.83, 12.81], [-7.94, 0.92, 14.36], [-9.52, 1.83, 15.92], [-7.94, 0.92, 19.01], [-9.52, 1.83, 20.56], [-7.94, 0.92, 22.12], [-9.5, 1.81, 25.14], [-7.91, 0.9, 26.69], [-9.6, 1.74, 28.28], [-9.53, 3.67, 6.64], [-11.11, 4.58, 8.2], [-9.53, 3.67, 9.76], [-11.11, 4.58, 12.81], [-9.52, 3.67, 14.36], [-11.11, 4.58, 15.92], [-9.52, 3.67, 19.01], [-11.11, 4.58, 20.56], [-9.52, 3.67, 22.12], [-11.11, 4.55, 25.15], [-9.53, 3.63, 26.69], [-11.12, 4.65, 28.41], [-4.76, 0.92, 6.64], [-6.35, 1.83, 8.2], [-4.76, 0.92, 9.76], [-6.35, 1.83, 12.81], [-4.76, 0.92, 14.36], [-6.35, 1.83, 15.92], [-4.76, 0.92, 19.01], [-6.35, 1.83, 20.56], [-4.76, 0.92, 22.12], [-6.33, 1.85, 25.19], [-4.77, 0.87, 26.72], [-6.3, 1.85, 28.38], [-6.35, 3.67, 6.64], [-7.94, 4.58, 8.2], [-6.35, 3.67, 9.76], [-7.94, 4.58, 12.81], [-6.35, 3.67, 14.36], [-7.94, 4.58, 15.92], [-6.35, 3.67, 19.01], [-7.94, 4.58, 20.56], [-6.35, 3.67, 22.12], [-7.94, 4.57, 25.17], [-6.32, 3.71, 26.7], [-7.94, 4.5, 28.37], [-1.59, 0.92, 6.64], [-3.18, 1.83, 8.2], [-1.59, 0.92, 9.76], [-3.17, 1.83, 12.81], [-1.59, 0.92, 14.36], [-3.17, 1.83, 15.92], [-1.59, 0.92, 19.01], [-3.17, 1.83, 20.56], [-1.59, 0.92, 22.12], [-3.19, 1.85, 25.18], [-1.58, 0.92, 26.7], [-3.2, 1.93, 28.32], [-3.18, 3.67, 6.64], [-4.76, 4.58, 8.2], [-3.18, 3.67, 9.76], [-4.76, 4.58, 12.81], [-3.17, 3.67, 14.36], [-4.76, 4.58, 15.92], [-3.17, 3.67, 19.01], [-4.76, 4.58, 20.56], [-3.17, 3.67, 22.12], [-4.78, 4.62, 25.13], [-3.19, 3.75, 26.68], [-4.69, 4.56, 28.44], [-14.29, 0.92, 6.64], [-0.0, 1.83, 8.2], [-14.29, 0.92, 9.76], [0.0, 1.83, 12.81], [-14.29, 0.92, 14.36], [0.0, 1.83, 15.92], [-14.29, 0.92, 19.01], [0.0, 1.83, 20.56], [-14.29, 0.92, 22.12], [-15.89, 1.88, 25.18], [-14.27, 0.96, 26.68], [-15.85, 1.84, 28.35], [-0.0, 3.67, 6.64], [-1.59, 4.58, 8.2], [-0.0, 3.67, 9.76], [-1.59, 4.58, 12.81], [0.0, 3.67, 14.36], [-1.59, 4.58, 15.92], [0.0, 3.67, 19.01], [-1.59, 4.58, 20.56], [0.0, 3.67, 22.12], [-1.57, 4.62, 25.14], [0.0, 3.72, 26.69], [-1.68, 4.6, 28.37], [-11.42, 0.82, 43.86], [-3.48, 3.76, 43.87], [-13.79, 4.98, 43.61], [-5.85, 5.1, 43.62], [-14.21, 2.27, 43.05], [-6.27, 2.31, 43.05], [-9.1, 2.2, 43.06], [-1.17, 2.38, 43.05], [-8.46, 5.0, 42.65], [-0.52, 5.08, 42.64], [-11.41, 3.65, 42.47], [-3.47, 0.93, 42.47], [-10.86, 0.98, 40.9], [-2.92, 3.61, 40.91], [-13.78, 5.23, 40.81], [-5.84, 4.85, 40.82], [-13.16, 2.52, 40.45], [-5.22, 2.06, 40.46], [-8.03, 2.44, 40.44], [-0.1, 2.15, 40.44], [-8.46, 5.23, 39.83], [-0.53, 4.85, 39.83], [-10.95, 3.85, 39.28], [-3.01, 0.74, 39.28], [-14.29, 3.7, 38.11], [-6.35, 0.88, 38.11], [-12.63, 1.1, 38.02], [-4.7, 3.49, 38.02], [-1.72, 3.49, 37.64], [-9.64, 1.09, 37.64], [-0.05, 0.89, 37.55], [-7.99, 3.71, 37.56], [-3.4, 0.73, 36.36], [-11.32, 3.83, 36.37], [-5.86, 4.84, 35.85], [-13.8, 5.24, 35.86], [-6.3, 2.15, 35.25], [-14.22, 2.45, 35.24], [-1.19, 2.08, 35.21], [-9.13, 2.49, 35.21], [-0.55, 4.88, 34.84], [-8.47, 5.18, 34.83], [-3.48, 3.61, 34.76], [-11.41, 0.95, 34.76], [-2.93, 0.96, 33.1], [-10.86, 3.62, 33.11], [-5.82, 5.18, 33.02], [-13.75, 4.9, 33.02], [-5.22, 2.49, 32.61], [-13.15, 2.1, 32.61], [-0.09, 2.41, 32.67], [-8.05, 2.15, 32.67], [-0.51, 5.21, 32.13], [-8.44, 4.85, 32.12], [-3.01, 3.8, 31.47], [-10.94, 0.73, 31.48], [-6.36, 3.68, 30.21], [-14.28, 0.93, 30.2], [-4.71, 0.96, 30.23], [-12.67, 3.63, 30.22], [-9.59, 3.52, 30.05], [-1.64, 1.05, 30.07], [-7.93, 0.87, 29.96], [-15.85, 3.73, 29.96]], "largest_force_eV_per_A": 0.053}, "run_times": ["structure search with the learned potential PET-MAD and D3 (184 atoms): 368 s on 16 vCPUs (AMD EPYC).", "r²SCAN+rVV10 potentials and edges of a bulk crystal in our DFT code (6 atoms): 5 s on 16 vCPUs (Intel Xeon).", "HSE06 band edges of a bulk crystal in our DFT code (6 atoms): 6 s on 16 vCPUs (AMD EPYC).", "r²SCAN+rVV10 relaxation of a slab in our DFT code, 5 runs (64 to 184 atoms): 89 to 2,051 s each on 16 vCPUs (AMD EPYC).", "r²SCAN+rVV10 single point of a slab in our DFT code, 2 runs (184 atoms): 182 to 265 s each on 60 vCPUs (Intel Xeon).", "r²SCAN+rVV10 single point of a slab in our DFT code, 3 runs (64 to 120 atoms): 56 to 129 s each on 16 vCPUs (AMD EPYC, Intel Xeon)."]}